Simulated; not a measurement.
{"material": "P-3m1 Ge₂As₂Te₅(0001) on Cmcm TlI(010)", "family": "junctions of semiconductors and insulators", "design": {"substrate": "TlI", "film": "Ge2As2Te5", "fit": 1}, "method": "One abrupt interface between two stoichiometric slabs in vacuum, at 0 K, with the film strained to the substrate. Indices are on the axes of each space group's standard setting. Each crystal was relaxed beforehand in r²SCAN+rVV10 in VASP. The learned potential PET-MAD ranked its faces and endings, and with D3 chose the arrangement, and but for magnetic metals and some other magnets set the film's thinning and inner displacements and each slab's far face, which DFT holds as they are. r²SCAN+rVV10 in our DFT code (PAW, 480 eV, dipole correction) relaxed up to 6 Å on each side of the interface, and the same atoms of each slab alone, for up to three pairs of endings. The values are those of the pair with the highest work of separation less the cost of its two cuts, which is the potential's less what the bare slabs gain in DFT. Band edges are those of the unstrained bulk crystals in HSE06, plus any spin–orbit shift, lined up by the atoms' potentials in each slab's middle, and followed to the interface along any field there. The spin–orbit shifts of TlI and Ge₂As₂Te₅ are HSE06's own, on that build. They're how far the whole zone's edges move, against the mean potential, when the coupling is turned on.", "check_against_measurements": {"summary": "The valence offsets were compared with published measurements on 103 pairs, whatever face was measured, and the conduction offsets on 40, many of them derived from measured gaps. They were 0.91 and 0.93 eV off (root mean square). Half of the valence offsets were within 0.38 eV, but 19 missed by over 1 eV, and the worst by 3.9 eV. Sorted afterwards, those with a face that is said to be made neutral by a partly filled plane, or with a warning of a field, did no better than predicting no change, and those with a gap of over 6 eV were about 1.2 eV off. The work and the dipole are unchecked. About a fifth of the library was added after this comparison: most of its magnets, ordered alloys and semimetals, every crystal of over 24 atoms, and those with Pr, Nd or a noble gas.", "properties": {"valence offset": {"bar": "missed, with a mean error in a change of 0.92 eV, against a bar of 0.35 and 1.76 for predicting no change", "least_change_taken_as_resolved": "0.95 eV"}, "conduction offset": {"bar": "missed, with a mean error in a change of 0.70 eV, against a bar of 0.35 and 1.42 for predicting no change", "least_change_taken_as_resolved": "0.95 eV"}}}, "known_limit": "Our DFT code often warns that a k-mesh, which is shifted off Γ, lacks the crystal's symmetry. For 107 bulk crystals with that warning, the HSE06 gaps were within 0.1 eV of VASP's. Its effect on the slabs is untested.", "warnings": ["Nothing tests how far the two crystals would react in time, or whether this interface could be grown. Other faces, endings or oxygen contents can give very different values."], "caution": "Some of these results are doubtful; see the notes after them.", "substrate": {"formula": "TlI", "space_group": "Cmcm", "lattice_lengths_A": [4.593, 12.852, 5.215], "face": "(010)", "cells_in_the_ending": 1, "outer_planes_before_relaxing": "Tl, I at 0.4 Å", "on_the_relaxed_bare_face": "each element's outermost atom lies at a depth of 0.0 Å for Tl and 0.3 Å for I", "hse06_gap_eV": 2.14, "r2scan_rvv10_gap_without_spin_orbit_coupling_eV": 2.4, "spin_orbit_coupling_included": true, "bare_ionisation_energy_eV": 5.28, "bare_electron_affinity_eV": 3.13}, "film": {"formula": "Ge2As2Te5", "space_group": "P-3m1", "lattice_lengths_A": [4.111, 4.111, 16.885], "face": "(0001)", "cells_in_the_ending": 1, "outer_planes_before_relaxing": "Te, As at 1.5 Å", "on_the_relaxed_bare_face": "each element's outermost atom lies at a depth of 0.0 Å for Te, 1.6 Å for As and 5.2 Å for Ge", "note": "The lattice lengths are the unstrained crystal's, and the bare levels the strained film's.", "hse06_gap_eV": 0.41, "r2scan_rvv10_gap_without_spin_orbit_coupling_eV": 0.33, "spin_orbit_coupling_included": true, "bare_ionisation_energy_eV": 4.52, "bare_electron_affinity_eV": 4.11}, "fit": "7 cells of Ge₂As₂Te₅(0001) on 4 of TlI(010), with [1-540] along [001], in 95.8 Å² and 174 atoms; the film is strained by −2.5% and −4.1% in the plane and +3.5% along its normal", "values": {"valence_offset_eV": 0.83, "conduction_offset_eV": -0.9, "work_of_separation_J_per_m2": 0.33, "shortest_distance_across_A": 3.65, "interface_dipole_eV": 0.07, "alignment": "straddling (type I), with the lower conduction edge in Ge₂As₂Te₅ and the higher valence edge in Ge₂As₂Te₅"}, "standard_errors": {}, "definitions": {"valence_offset_eV": "The film's valence edge less the substrate's.", "conduction_offset_eV": "The film's conduction edge less the substrate's.", "work_of_separation_J_per_m2": "The energy to part the interface into two relaxed slabs, with the film still strained.", "shortest_distance_across_A": "The shortest distance between an atom of the substrate and one of the film.", "interface_dipole_eV": "How far joining raises the film's levels against the substrate's, from where a common vacuum level puts them."}, "search": ["the learned potential PET-MAD, with D3's dispersion, relaxed 32 placings, and has a work of separation of 0.32 J/m² for this one", "TlI ends, before relaxing and in one cell of its face, in Tl, I at 0.4 Å", "Ge₂As₂Te₅ ends, before relaxing and in one cell of its face, in Te, As at 1.5 Å"], "other_endings": [], "bonding": "shortest distance across 3.65 Å (Te–Tl, the film's atom first); contacts within 1.17 times their covalent radii and 0.7 Å of both atoms' shortest: none", "structure": {"cell_A": [[0.0, 10.43, 0.0], [-9.185, -5.215, 0.0], [0.0, 0.0, 64.8]], "symbols": "Tl I I Tl Tl I I Tl Tl I I Tl Tl I I Tl Tl I I Tl Tl I I Tl Tl I I Tl Tl I I Tl Tl I I Tl Tl I I Tl Tl I I Tl Tl I I Tl Te As Te Ge Te Ge Te As Te Te As Te Ge Te Ge Te As Te Te As Te Ge Te Ge Te As Te Te As Te Ge Te Ge Te As Te Te As Te Ge Te Ge Te As Te Te As Te Ge Te Ge Te As Te Te As Te Ge Te Ge Te As Te Te As Te Ge Te Ge Te As Te Te As Te Ge Te Ge Te As Te Te As Te Ge Te Ge Te As Te Te As Te Ge Te Ge Te As Te Te As Te Ge Te Ge Te As Te Te As Te Ge Te Ge Te As Te Te As Te Ge Te Ge Te As Te", "substrate_atoms": 48, "positions_from_the_learned_potential_A": [[-2.3, 3.9, 6.7], [-0.01, 1.3, 7.06], [-2.29, 3.92, 10.01], [-9.18, -3.91, 10.37], [-0.0, 3.91, 13.11], [-2.3, 1.3, 13.51], [-4.59, 3.91, 16.43], [-2.3, 1.3, 16.83], [-2.3, 3.92, 19.55], [-0.0, 1.31, 19.94], [-2.32, 3.92, 22.86], [-9.15, -3.92, 23.28], [-2.3, 9.11, 6.7], [-0.01, 6.52, 7.06], [-2.29, -1.3, 10.01], [-9.18, 1.31, 10.37], [-0.0, 9.13, 13.11], [-2.3, 6.52, 13.51], [-4.59, -1.3, 16.43], [-2.3, 6.52, 16.83], [-2.3, -1.3, 19.56], [-0.0, 6.53, 19.94], [-2.3, -1.3, 22.89], [-0.06, 6.54, 23.28], [-6.89, -1.32, 6.7], [-4.6, 6.52, 7.06], [-6.88, -1.3, 10.01], [-4.59, 6.52, 10.37], [-4.59, -1.3, 13.11], [-6.89, -3.91, 13.51], [-9.19, -1.3, 16.43], [-6.89, -3.91, 16.83], [-6.89, -1.3, 19.57], [-4.59, 6.52, 19.95], [-6.89, -1.29, 22.89], [-4.61, 6.51, 23.3], [-6.89, 3.9, 6.7], [-4.6, 1.3, 7.06], [-6.88, 3.92, 10.01], [-4.59, 1.31, 10.37], [-4.59, 3.91, 13.11], [-6.89, 1.3, 13.51], [-9.19, 3.91, 16.43], [-6.89, 1.3, 16.83], [-6.89, 3.92, 19.55], [-4.59, 1.31, 19.94], [-6.91, 3.91, 22.87], [-4.6, 1.31, 23.28], [-0.94, 4.57, 58.1], [-0.49, 6.81, 56.47], [-7.92, 0.12, 54.6], [-0.92, 4.6, 52.84], [-0.48, 6.84, 51.02], [-7.91, 0.13, 49.19], [-0.91, 4.62, 47.44], [-0.47, 6.84, 45.52], [-7.9, 0.16, 43.92], [-0.93, 4.59, 40.65], [-0.48, 6.82, 39.05], [-7.92, 0.13, 37.13], [-0.92, 4.6, 35.38], [-0.48, 6.84, 33.55], [-7.91, 0.13, 31.72], [-0.9, 4.63, 29.97], [-0.44, 6.86, 28.09], [-7.9, 0.2, 26.48], [-3.57, 1.59, 58.1], [-3.11, 3.83, 56.47], [-1.36, 2.36, 54.6], [-3.54, 1.62, 52.84], [-3.11, 3.86, 51.02], [-1.35, 2.36, 49.19], [-3.54, 1.64, 47.44], [-3.1, 3.86, 45.52], [-1.34, 2.39, 43.92], [-3.56, 1.61, 40.65], [-3.11, 3.84, 39.05], [-1.36, 2.37, 37.13], [-3.54, 1.62, 35.38], [-3.11, 3.86, 33.55], [-1.35, 2.36, 31.72], [-3.53, 1.65, 29.96], [-3.1, 3.89, 28.09], [-1.33, 2.4, 26.48], [-8.81, -4.37, 58.1], [-8.36, -2.13, 56.47], [-6.61, -3.6, 54.6], [-8.79, -4.34, 52.84], [-8.36, -2.1, 51.02], [-6.6, -3.6, 49.19], [-8.79, -4.32, 47.44], [-8.35, -2.1, 45.52], [-6.59, -3.57, 43.92], [-8.8, -4.35, 40.65], [-8.35, -2.12, 39.05], [-6.61, -3.59, 37.13], [-8.79, -4.34, 35.38], [-8.36, -2.1, 33.55], [-6.6, -3.6, 31.72], [-8.78, -4.31, 29.95], [-8.34, -2.08, 28.1], [-6.59, -3.56, 26.46], [-6.19, -1.39, 58.1], [-5.74, 0.85, 56.47], [-3.99, -0.62, 54.6], [-6.16, -1.36, 52.84], [-5.73, 0.88, 51.02], [-3.98, -0.62, 49.19], [-6.16, -1.34, 47.44], [-5.72, 0.88, 45.52], [-3.97, -0.59, 43.92], [-6.18, -1.37, 40.65], [-5.73, 0.86, 39.05], [-3.99, -0.61, 37.13], [-6.16, -1.36, 35.38], [-5.73, 0.88, 33.55], [-3.98, -0.62, 31.72], [-6.16, -1.33, 29.97], [-5.69, 0.9, 28.09], [-3.98, -0.56, 26.46], [-2.25, 8.3, 58.1], [-1.8, 0.1, 56.47], [-0.05, 9.06, 54.6], [-2.23, 8.32, 52.84], [-1.79, 0.14, 51.02], [-0.04, 9.07, 49.19], [-2.23, 8.34, 47.44], [-1.79, 0.14, 45.52], [-0.03, 9.1, 43.92], [-2.24, 8.31, 40.65], [-1.79, 0.12, 39.05], [-0.05, 9.07, 37.13], [-2.23, 8.32, 35.38], [-1.79, 0.14, 33.55], [-0.04, 9.07, 31.72], [-2.23, 8.35, 29.98], [-1.77, 0.15, 28.07], [-0.01, 9.12, 26.44], [-7.5, 2.34, 58.1], [-7.05, 4.57, 56.47], [-5.3, 3.1, 54.6], [-7.48, 2.36, 52.84], [-7.04, 4.61, 51.02], [-5.29, 3.11, 49.19], [-7.48, 2.38, 47.44], [-7.03, 4.61, 45.52], [-5.28, 3.14, 43.92], [-7.49, 2.35, 40.65], [-7.04, 4.59, 39.05], [-5.3, 3.11, 37.13], [-7.48, 2.36, 35.38], [-7.04, 4.61, 33.55], [-5.29, 3.11, 31.72], [-7.47, 2.4, 29.98], [-7.03, 4.63, 28.06], [-5.23, 3.17, 26.46], [-4.88, 5.32, 58.1], [-4.42, 7.55, 56.47], [-2.68, 6.08, 54.6], [-4.85, 5.34, 52.84], [-4.42, 7.59, 51.02], [-2.67, 6.09, 49.19], [-4.85, 5.36, 47.44], [-4.41, 7.59, 45.52], [-2.66, 6.12, 43.92], [-4.87, 5.33, 40.65], [-4.42, 7.57, 39.05], [-2.67, 6.09, 37.13], [-4.85, 5.34, 35.38], [-4.42, 7.59, 33.55], [-2.67, 6.09, 31.72], [-4.84, 5.37, 29.97], [-4.38, 7.6, 28.08], [-2.63, 6.15, 26.46]], "relaxed_positions_A": [[-2.3, 3.9, 6.7], [-0.01, 1.3, 7.06], [-2.29, 3.92, 10.01], [-9.18, -3.91, 10.37], [0.0, 3.91, 13.11], [-2.3, 1.3, 13.51], [-4.59, 3.91, 16.43], [-2.3, 1.3, 16.83], [-2.3, 3.92, 19.56], [-0.0, 1.31, 19.96], [-2.32, 3.91, 22.88], [-9.15, -3.92, 23.26], [-2.3, 9.11, 6.7], [-0.01, 6.52, 7.06], [-2.29, -1.3, 10.01], [-9.18, 1.31, 10.37], [0.0, 9.13, 13.11], [-2.3, 6.52, 13.51], [-4.59, -1.3, 16.43], [-2.3, 6.52, 16.83], [-2.3, -1.3, 19.56], [-0.0, 6.52, 19.97], [-2.3, -1.29, 22.88], [-0.05, 6.54, 23.27], [-6.89, -1.32, 6.7], [-4.6, 6.52, 7.06], [-6.88, -1.3, 10.01], [-4.59, 6.52, 10.37], [-4.59, -1.3, 13.11], [-6.89, -3.91, 13.51], [-9.19, -1.3, 16.43], [-6.89, -3.91, 16.83], [-6.89, -1.3, 19.57], [-4.6, 6.52, 19.97], [-6.89, -1.29, 22.89], [-4.6, 6.51, 23.27], [-6.89, 3.9, 6.7], [-4.6, 1.3, 7.06], [-6.88, 3.92, 10.01], [-4.59, 1.31, 10.37], [-4.59, 3.91, 13.11], [-6.89, 1.3, 13.51], [-9.19, 3.91, 16.43], [-6.89, 1.3, 16.83], [-6.89, 3.92, 19.55], [-4.59, 1.31, 19.95], [-6.91, 3.91, 22.88], [-4.6, 1.31, 23.25], [-0.94, 4.58, 58.08], [-0.49, 6.82, 56.45], [-7.92, 0.13, 54.57], [-0.91, 4.6, 52.82], [-0.48, 6.85, 51.0], [-7.91, 0.14, 49.17], [-0.91, 4.62, 47.42], [-0.47, 6.85, 45.5], [-7.9, 0.16, 43.9], [-0.93, 4.6, 40.63], [-0.48, 6.83, 39.03], [-7.92, 0.14, 37.11], [-0.91, 4.6, 35.35], [-0.48, 6.85, 33.53], [-7.91, 0.14, 31.7], [-0.9, 4.63, 29.95], [-0.42, 6.86, 28.05], [-7.89, 0.2, 26.47], [-3.56, 1.6, 58.08], [-3.11, 3.84, 56.45], [-1.36, 2.36, 54.57], [-3.54, 1.62, 52.82], [-3.1, 3.87, 51.0], [-1.35, 2.37, 49.17], [-3.54, 1.64, 47.42], [-3.09, 3.87, 45.5], [-1.34, 2.4, 43.9], [-3.55, 1.62, 40.63], [-3.1, 3.85, 39.03], [-1.36, 2.37, 37.11], [-3.54, 1.62, 35.35], [-3.1, 3.87, 33.53], [-1.35, 2.37, 31.7], [-3.53, 1.65, 29.95], [-3.1, 3.88, 28.05], [-1.34, 2.41, 26.47], [-8.81, -4.36, 58.08], [-8.36, -2.13, 56.45], [-6.61, -3.6, 54.57], [-8.79, -4.34, 52.82], [-8.35, -2.09, 51.0], [-6.6, -3.59, 49.17], [-8.79, -4.32, 47.42], [-8.34, -2.09, 45.5], [-6.59, -3.56, 43.9], [-8.8, -4.34, 40.63], [-8.35, -2.11, 39.03], [-6.61, -3.59, 37.11], [-8.79, -4.34, 35.35], [-8.35, -2.09, 33.53], [-6.6, -3.59, 31.7], [-8.79, -4.32, 29.94], [-8.34, -2.09, 28.07], [-6.59, -3.55, 26.45], [-6.19, -1.38, 58.08], [-5.73, 0.85, 56.45], [-3.99, -0.62, 54.57], [-6.16, -1.36, 52.82], [-5.73, 0.89, 51.0], [-3.98, -0.61, 49.17], [-6.16, -1.34, 47.42], [-5.72, 0.89, 45.5], [-3.97, -0.58, 43.9], [-6.18, -1.36, 40.63], [-5.73, 0.87, 39.03], [-3.98, -0.61, 37.11], [-6.16, -1.36, 35.35], [-5.73, 0.89, 33.53], [-3.98, -0.61, 31.7], [-6.16, -1.33, 29.95], [-5.67, 0.9, 28.05], [-3.98, -0.56, 26.45], [-2.25, 8.3, 58.08], [-1.8, 0.11, 56.45], [-0.05, 9.07, 54.57], [-2.23, 8.33, 52.82], [-1.79, 0.15, 51.0], [-0.04, 9.08, 49.17], [-2.22, 8.35, 47.42], [-1.78, 0.14, 45.5], [-0.03, 9.1, 43.9], [-2.24, 8.32, 40.63], [-1.79, 0.12, 39.03], [-0.05, 9.08, 37.11], [-2.23, 8.33, 35.35], [-1.79, 0.15, 33.53], [-0.04, 9.08, 31.7], [-2.24, 8.35, 29.97], [-1.76, 0.15, 28.03], [-0.01, 9.12, 26.43], [-7.5, 2.34, 58.08], [-7.05, 4.58, 56.45], [-5.3, 3.11, 54.57], [-7.47, 2.37, 52.82], [-7.04, 4.62, 51.0], [-5.29, 3.12, 49.17], [-7.47, 2.39, 47.42], [-7.03, 4.61, 45.5], [-5.28, 3.14, 43.9], [-7.49, 2.36, 40.63], [-7.04, 4.59, 39.03], [-5.3, 3.12, 37.11], [-7.47, 2.37, 35.35], [-7.04, 4.62, 33.53], [-5.29, 3.12, 31.7], [-7.48, 2.4, 29.98], [-7.03, 4.63, 28.01], [-5.24, 3.17, 26.45], [-4.88, 5.32, 58.08], [-4.42, 7.56, 56.45], [-2.67, 6.09, 54.57], [-4.85, 5.35, 52.82], [-4.42, 7.6, 51.0], [-2.66, 6.1, 49.17], [-4.85, 5.37, 47.42], [-4.41, 7.6, 45.5], [-2.65, 6.12, 43.9], [-4.87, 5.34, 40.63], [-4.42, 7.57, 39.03], [-2.67, 6.1, 37.11], [-4.85, 5.35, 35.35], [-4.42, 7.6, 33.53], [-2.66, 6.1, 31.7], [-4.85, 5.37, 29.95], [-4.38, 7.59, 28.05], [-2.63, 6.16, 26.45]], "largest_force_eV_per_A": 0.029}, "notes_on_the_results": {"warnings": ["The comparison with measurements had no search of the whole zone, and took every spin–orbit shift from r²SCAN, so it doesn't test how the edges of TlI and Ge₂As₂Te₅ are found here."]}, "run_times": ["structure search with the learned potential PET-MAD and D3 (174 atoms): 171 s on 16 vCPUs (Intel Xeon).", "r²SCAN+rVV10 potentials and edges of a bulk crystal in our DFT code, 2 runs (4 to 9 atoms): 6 to 10 s each on 16 vCPUs (AMD EPYC, Intel Xeon).", "HSE06 band edges of a bulk crystal in our DFT code, 2 runs (4 to 9 atoms): 13 to 16 s each on 16 vCPUs (AMD EPYC, Intel Xeon).", "r²SCAN+rVV10 relaxation of a slab in our DFT code, 3 runs (48 to 174 atoms): 65 to 580 s each on 16 vCPUs (Intel Xeon).", "r²SCAN+rVV10 single point of a slab in our DFT code, 3 runs (48 to 174 atoms): 52 to 831 s each on 16 vCPUs (Intel Xeon).", "HSE06 band edges of TlI, at listed points and over the zone, in our DFT code (4 atoms): 14 s on 16 vCPUs (Intel Xeon).", "HSE06 band edges of TlI over the zone, without and with spin–orbit coupling, each started from r²SCAN, in our DFT code (4 atoms): 87 s on 16 vCPUs (Intel Xeon).", "HSE06 band edges of Ge₂As₂Te₅, at listed points and over the zone, in our DFT code (9 atoms): 25 s on 16 vCPUs (AMD EPYC).", "HSE06 band edges of Ge₂As₂Te₅ over the zone, without and with spin–orbit coupling, each started from r²SCAN, in our DFT code (9 atoms): 273 s on 16 vCPUs (Intel Xeon)."]}